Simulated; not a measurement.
{"material": "F-43m SiGe(110) on I-42d CuGaSe₂(110)", "family": "junctions of semiconductors and insulators", "design": {"substrate": "CuGaSe2", "film": "SiGe", "fit": 1}, "method": "One abrupt interface between two stoichiometric slabs in vacuum, at 0 K, with the film strained to the substrate. Indices are on the axes of each space group's standard setting. Each crystal was relaxed beforehand in r²SCAN+rVV10 in VASP. The learned potential PET-MAD ranked its faces and endings, and with D3 chose the arrangement, and but for magnetic metals and some other magnets set the film's thinning and inner displacements and each slab's far face, which DFT holds as they are. r²SCAN+rVV10 in our DFT code (PAW, 480 eV, dipole correction) relaxed up to 6 Å on each side of the interface, and the same atoms of each slab alone, for up to three pairs of endings. The values are those of the pair with the highest work of separation less the cost of its two cuts, which is the potential's less what the bare slabs gain in DFT. Band edges are those of the unstrained bulk crystals in HSE06, plus any spin–orbit shift from r²SCAN in VASP, lined up by the atoms' potentials in each slab's middle, and followed to the interface along any field there.", "check_against_measurements": {"summary": "The valence offsets were compared with published measurements on 103 pairs, whatever face was measured, and the conduction offsets on 40, many of them derived from measured gaps. They were 0.91 and 0.93 eV off (root mean square). Half of the valence offsets were within 0.38 eV, but 19 missed by over 1 eV, and the worst by 3.9 eV. Sorted afterwards, those with a face that is said to be made neutral by a partly filled plane, or with a warning of a field, did no better than predicting no change, and those with a gap of over 6 eV were about 1.2 eV off. The work and the dipole are unchecked. About a fifth of the library was added after this comparison: most of its magnets, ordered alloys and semimetals, every crystal of over 24 atoms, and those with Pr, Nd or a noble gas.", "properties": {"valence offset": {"bar": "missed, with a mean error in a change of 0.92 eV, against a bar of 0.35 and 1.76 for predicting no change", "least_change_taken_as_resolved": "0.95 eV"}, "conduction offset": {"bar": "missed, with a mean error in a change of 0.70 eV, against a bar of 0.35 and 1.42 for predicting no change", "least_change_taken_as_resolved": "0.95 eV"}}}, "known_limit": "Our DFT code often warns that a k-mesh, which is shifted off Γ, lacks the crystal's symmetry. For 107 bulk crystals with that warning, the HSE06 gaps were within 0.1 eV of VASP's. Its effect on the slabs is untested.", "warnings": ["Nothing tests how far the two crystals would react in time, or whether this interface could be grown. Other faces, endings or oxygen contents can give very different values."], "caution": "Some of these results are doubtful; see the notes after them.", "substrate": {"formula": "CuGaSe2", "space_group": "I-42d", "lattice_lengths_A": [5.594, 5.594, 11.04], "face": "(110)", "cells_in_the_ending": 1, "outer_planes_before_relaxing": "CuGaSe₂, CuGaSe₂ at 2.0 Å", "on_the_relaxed_bare_face": "each element's outermost atom lies at a depth of 0.0 Å for Se, 0.9 Å for Ga and 0.9 Å for Cu", "hse06_gap_eV": 1.36, "r2scan_rvv10_gap_without_spin_orbit_coupling_eV": 0.59, "spin_orbit_coupling_included": true, "bare_ionisation_energy_eV": 5.6, "bare_electron_affinity_eV": 4.23}, "film": {"formula": "SiGe", "space_group": "F-43m", "lattice_lengths_A": [5.53, 5.53, 5.53], "face": "(110)", "cells_in_the_ending": 1, "outer_planes_before_relaxing": "SiGe, SiGe at 2.0 Å", "on_the_relaxed_bare_face": "each element's outermost atom lies at a depth of 0.0 Å for Ge and 0.8 Å for Si", "note": "The lattice lengths are the unstrained crystal's, and the bare levels the strained film's.", "hse06_gap_eV": 1.01, "r2scan_rvv10_gap_without_spin_orbit_coupling_eV": 0.72, "spin_orbit_coupling_included": true, "bare_ionisation_energy_eV": 5.19, "bare_electron_affinity_eV": 4.19}, "fit": "2 cells of SiGe(110) on 1 of CuGaSe₂(110), with [1-1-2] along [1-11], in 43.7 Å² and 100 atoms; the film is strained by +1.1% and −0.2% in the plane and −0.1% along its normal", "values": {"valence_offset_eV": 0.71, "conduction_offset_eV": 0.36, "work_of_separation_J_per_m2": 1.83, "shortest_distance_across_A": 2.31, "interface_dipole_eV": 0.31, "alignment": "staggered (type II), with the lower conduction edge in CuGaSe₂ and the higher valence edge in SiGe"}, "standard_errors": {}, "definitions": {"valence_offset_eV": "The film's valence edge less the substrate's.", "conduction_offset_eV": "The film's conduction edge less the substrate's.", "work_of_separation_J_per_m2": "The energy to part the interface into two relaxed slabs, with the film still strained.", "shortest_distance_across_A": "The shortest distance between an atom of the substrate and one of the film.", "interface_dipole_eV": "How far joining raises the film's levels against the substrate's, from where a common vacuum level puts them."}, "search": ["the learned potential PET-MAD, with D3's dispersion, relaxed 32 placings, and has a work of separation of 1.80 J/m² for this one", "CuGaSe₂ ends, before relaxing and in one cell of its face, in CuGaSe₂, CuGaSe₂ at 2.0 Å", "SiGe ends, before relaxing and in one cell of its face, in SiGe, SiGe at 2.0 Å", "the far face of SiGe, away from the interface, is capped with hydrogen, which the count of atoms includes"], "other_endings": [], "bonding": "shortest distance across 2.31 Å (Ge–Cu, the film's atom first); contacts within 1.17 times their covalent radii and 0.7 Å of both atoms' shortest: Ge–Cu 2.3 per nm² at 2.31 Å, Si–Se 4.6 per nm² at 2.37–2.42 Å, Ge–Ga 2.3 per nm² at 2.43 Å", "structure": {"cell_A": [[6.791, 0.0, 0.0], [-2.183, 6.431, 0.0], [0.0, 0.0, 60.48]], "symbols": "Se Cu Ga Se Se Cu Ga Se Se Cu Ga Se Se Cu Ga Se Se Cu Ga Se Se Cu Ga Se Se Cu Ga Se Se Cu Ga Se Se Cu Ga Se Se Cu Ga Se Se Cu Ga Se Se Cu Ga Se Ge Si Ge Si Ge Si Ge Si Ge Si Ge Si Ge Si Ge Si Ge Si Ge Si Ge Si Ge Si H H Ge Si Ge Si Ge Si Ge Si Ge Si Ge Si Ge Si Ge Si Ge Si Ge Si Ge Si Ge Si H H", "substrate_atoms": 48, "positions_from_the_learned_potential_A": [[-1.15, 5.7, 7.19], [5.3, 3.41, 7.8], [3.08, 0.39, 7.77], [3.39, 2.47, 6.85], [0.1, 2.42, 9.2], [2.5, 3.03, 8.99], [6.72, 0.0, 9.19], [2.31, 5.52, 9.2], [3.44, 2.4, 11.14], [1.21, 6.42, 11.15], [-1.07, 3.23, 11.16], [-1.07, 5.65, 11.18], [2.34, 5.64, 13.12], [6.79, 0.0, 13.14], [2.3, 3.22, 13.14], [0.02, 2.4, 13.15], [-1.07, 5.61, 15.1], [5.7, 3.22, 15.12], [3.4, 0.0, 15.12], [3.43, 2.42, 15.13], [0.04, 2.42, 17.08], [2.3, 3.22, 17.09], [6.79, 0.0, 17.09], [2.33, 5.61, 17.11], [3.42, 2.4, 19.06], [3.4, 0.0, 19.07], [5.7, 3.22, 19.07], [-1.05, 5.64, 19.09], [2.34, 5.64, 21.04], [6.79, 0.0, 21.05], [2.3, 3.22, 21.05], [0.02, 2.4, 21.07], [-1.07, 5.61, 23.01], [5.7, 3.22, 23.03], [3.4, 0.0, 23.03], [3.43, 2.42, 23.04], [0.03, 2.42, 25.02], [2.29, 3.23, 24.98], [4.6, 6.43, 24.98], [2.32, 5.62, 25.03], [3.38, 2.4, 26.95], [3.4, 0.0, 27.0], [5.64, 3.23, 26.96], [-1.05, 5.64, 26.97], [2.34, 5.59, 28.95], [4.63, 6.31, 28.98], [2.48, 3.15, 29.09], [0.08, 2.32, 28.96], [0.29, 2.18, 52.37], [-1.96, 6.22, 52.39], [3.67, 2.19, 50.46], [-0.86, 3.0, 50.46], [0.27, 2.19, 48.5], [2.54, 3.0, 48.51], [3.67, 2.19, 46.55], [-0.86, 3.0, 46.55], [0.27, 2.19, 44.6], [2.54, 3.0, 44.6], [-0.82, 5.4, 42.65], [-0.86, 3.0, 42.65], [0.27, 2.19, 40.69], [2.54, 3.0, 40.69], [3.67, 2.19, 38.74], [-0.86, 3.0, 38.74], [0.27, 2.19, 36.78], [2.54, 3.0, 36.78], [3.67, 2.18, 34.84], [-0.85, 3.0, 34.82], [0.28, 2.17, 32.86], [2.54, 3.01, 32.9], [3.67, 2.18, 30.98], [-0.91, 3.12, 30.99], [-0.43, 2.69, 53.63], [-1.25, 5.71, 53.6], [2.59, 5.39, 52.37], [2.53, 3.01, 52.39], [-0.82, 5.4, 50.46], [1.44, 6.22, 50.46], [2.57, 5.4, 48.5], [-1.95, 6.21, 48.51], [-0.82, 5.4, 46.55], [1.45, 6.21, 46.55], [2.58, 5.4, 44.6], [-1.95, 6.21, 44.6], [3.67, 2.19, 42.65], [1.45, 6.21, 42.65], [2.58, 5.4, 40.69], [-1.95, 6.21, 40.69], [-0.82, 5.4, 38.74], [1.45, 6.21, 38.74], [2.58, 5.4, 36.78], [-1.95, 6.21, 36.78], [-0.82, 5.41, 34.84], [1.45, 6.21, 34.82], [2.59, 5.41, 32.87], [-1.92, 6.19, 32.86], [-0.95, 5.51, 30.79], [1.34, 6.21, 30.98], [1.87, 5.91, 53.63], [3.24, 2.5, 53.6]], "relaxed_positions_A": [[-1.15, 5.7, 7.19], [5.3, 3.41, 7.8], [3.08, 0.39, 7.77], [3.39, 2.47, 6.85], [0.1, 2.42, 9.2], [2.5, 3.03, 8.99], [6.72, 0.0, 9.19], [2.31, 5.52, 9.2], [3.44, 2.4, 11.14], [1.21, 6.42, 11.15], [-1.07, 3.23, 11.16], [-1.07, 5.65, 11.18], [2.34, 5.64, 13.12], [6.79, 0.0, 13.14], [2.3, 3.22, 13.14], [0.02, 2.4, 13.15], [-1.07, 5.61, 15.1], [5.7, 3.22, 15.12], [3.4, 0.0, 15.12], [3.43, 2.42, 15.13], [0.04, 2.42, 17.08], [2.3, 3.22, 17.09], [6.79, 0.0, 17.09], [2.33, 5.61, 17.11], [3.42, 2.4, 19.06], [3.4, 0.0, 19.07], [5.7, 3.22, 19.07], [-1.05, 5.64, 19.09], [2.34, 5.64, 21.04], [6.79, 0.0, 21.05], [2.3, 3.22, 21.05], [0.02, 2.4, 21.07], [-1.07, 5.61, 23.01], [5.7, 3.22, 23.03], [3.4, 0.0, 23.03], [3.43, 2.42, 23.04], [0.03, 2.42, 25.01], [2.29, 3.22, 24.99], [4.6, 6.43, 24.99], [2.31, 5.61, 25.02], [3.39, 2.39, 26.95], [3.39, -0.01, 27.0], [5.65, 3.23, 26.98], [-1.06, 5.64, 26.97], [2.35, 5.59, 28.93], [4.65, 6.31, 29.01], [2.47, 3.16, 29.08], [0.08, 2.31, 28.95], [0.29, 2.18, 52.38], [-1.96, 6.23, 52.39], [3.67, 2.2, 50.46], [-0.86, 3.01, 50.46], [0.27, 2.2, 48.51], [2.54, 3.0, 48.51], [3.67, 2.19, 46.56], [-0.86, 3.0, 46.56], [0.27, 2.19, 44.6], [2.54, 3.0, 44.6], [-0.82, 5.41, 42.65], [-0.86, 3.0, 42.65], [0.27, 2.19, 40.7], [2.54, 3.0, 40.7], [3.67, 2.19, 38.74], [-0.86, 3.0, 38.74], [0.27, 2.19, 36.79], [2.54, 3.0, 36.79], [3.67, 2.19, 34.85], [-0.86, 3.01, 34.82], [0.28, 2.17, 32.86], [2.53, 3.01, 32.91], [3.65, 2.19, 30.97], [-0.92, 3.13, 31.0], [-0.43, 2.7, 53.63], [-1.25, 5.72, 53.6], [2.59, 5.4, 52.38], [2.53, 3.01, 52.39], [-0.82, 5.41, 50.46], [1.44, 6.22, 50.46], [2.57, 5.41, 48.51], [-1.95, 6.22, 48.51], [-0.82, 5.41, 46.56], [1.45, 6.22, 46.56], [2.58, 5.41, 44.6], [-1.95, 6.22, 44.6], [3.67, 2.19, 42.65], [1.45, 6.22, 42.65], [2.58, 5.41, 40.7], [-1.95, 6.22, 40.7], [-0.82, 5.41, 38.74], [1.45, 6.22, 38.74], [2.58, 5.41, 36.79], [-1.95, 6.22, 36.79], [-0.82, 5.41, 34.84], [1.45, 6.21, 34.83], [2.6, 5.42, 32.87], [-1.92, 6.2, 32.87], [-0.94, 5.51, 30.81], [1.34, 6.22, 30.99], [1.87, 5.91, 53.63], [3.24, 2.5, 53.6]], "largest_force_eV_per_A": 0.031}, "notes_on_the_results": {"warnings": ["Alone, the slab of SiGe has states deep in its gap, as a face that isn't fully reconstructed does. Its bare levels, the dipole and the work may therefore be far from a real surface's, and so may the line-up where the crystals hardly bond."]}, "run_times": ["structure search with the learned potential PET-MAD and D3 (100 atoms): 194 s on 16 vCPUs (AMD EPYC).", "r²SCAN+rVV10 potentials and edges of a bulk crystal in our DFT code, 2 runs (2 to 8 atoms): 3 to 7 s each on 16 vCPUs (AMD EPYC).", "HSE06 band edges of a bulk crystal in our DFT code, 2 runs (2 to 8 atoms): 4 to 14 s each on 16 vCPUs (AMD EPYC).", "r²SCAN+rVV10 relaxation of a slab in our DFT code, 3 runs (48 to 100 atoms): 76 to 410 s each on 16 vCPUs (AMD EPYC).", "r²SCAN+rVV10 single point of a slab in our DFT code, 3 runs (48 to 100 atoms): 27 to 178 s each on 16 vCPUs (AMD EPYC, Intel Xeon)."]}